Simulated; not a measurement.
{"material": "P-6m2 MoP(0001) on P-3m1 SnS₂(0001)", "family": "metals on semiconductors and insulators", "design": {"substrate": "SnS2", "film": "MoP", "fit": 1}, "method": "One abrupt interface between two stoichiometric slabs in vacuum, at 0 K, with the film strained to the substrate. Indices are on the axes of each space group's standard setting. Each crystal was relaxed beforehand in r²SCAN+rVV10 in VASP. The learned potential PET-MAD ranked its faces and endings, and with D3 chose the arrangement, and but for magnetic metals and some other magnets set the film's thinning and inner displacements and each slab's far face, which DFT holds as they are. r²SCAN+rVV10 in our DFT code (PAW, 480 eV, dipole correction) relaxed up to 6 Å on each side of the interface, and the same atoms of each slab alone, for up to three pairs of endings. The values are those of the pair with the highest work of separation less the cost of its two cuts, which is the potential's less what the bare slabs gain in DFT. Band edges are those of the unstrained bulk crystals in HSE06, plus any spin–orbit shift from r²SCAN in VASP, lined up by the atoms' potentials in each slab's middle, and followed to the interface along any field there.", "check_against_measurements": {"summary": "The barriers were compared with published measurements on 249 pairs, whatever face was measured and with a pair's two barriers related by its measured gap, and were 0.45 eV off for electrons and 0.53 for holes (root mean square), with the largest misses on wide gaps. Their differences between two substrates under one metal beat predicting none, though for electrons only narrowly without the gaps of over 5 eV, but those between two metals on one substrate didn't: they were 0.44 eV off against 0.38, though 70% of those measured at 0.2 eV or more had the right sign. The works were compared with those of 62 pairs, mostly from liquid drops on ceramics or glass and then raised by 28% (the median by which the solid metals' calculated surface energies exceed their liquids' measured surface tensions), and were 0.76 J/m² too high on average, most of all on nitrides, SiC and diamond, and their differences were worse than predicting none (1.04 against 0.54 J/m²). The dipole is unchecked. Where two metals' barriers were calculated to differ by 0.65 eV or more, the measured difference was typically a third of that, so a ranking of metals is the calculation's, and may not hold in real contacts. The 25 electron barriers that were calculated at 0.6 eV or less, with 1.5 eV or more for holes, were 0.5 eV too low on average. About a fifth of the library was added after this comparison: most of its magnets, ordered alloys and semimetals, every crystal of over 24 atoms, and those with Pr, Nd or a noble gas. Eleven electron barriers with those metals, seven of them Cr's, were then 0.77 eV off, or 0.43 without Cr on BN, which was 2.2 eV too low. Three more were stopped unfinished.", "properties": {"electron barrier": {"bar": "missed, with an error in a change of substrate of 0.63 eV, against a bar of 0.40 and 1.31 for predicting no change", "least_change_taken_as_resolved": "0.65 eV"}, "hole barrier": {"bar": "missed, with an error in a change of substrate of 0.80 eV, against a bar of 0.40 and 1.71 for predicting no change", "least_change_taken_as_resolved": "0.8 eV"}}, "failed": {"a barrier's change between two metals on one substrate": "an error of 0.44 eV, against a bar of 0.40 and 0.38 for predicting no change", "work of separation": "an error in a change of 1.04 J/m², against a bar of 0.45 and 0.54 for predicting no change"}}, "known_limit": "Against measurements of liquid metals on crystals with a gap, this method's works of separation did worse than predicting no change. They are those of ideal, clean faces, and can be many times the measured ones, above all on diamond, SiC and nitrides.", "warnings": ["Nothing tests how far the two crystals would react in time, or whether this interface could be grown. Other faces, endings or oxygen contents can give very different values."], "caution": "Some of these results are doubtful; see the notes after them.", "substrate": {"formula": "SnS2", "space_group": "P-3m1", "lattice_lengths_A": [3.664, 3.664, 5.928], "face": "(0001)", "cells_in_the_ending": 1, "outer_planes_before_relaxing": "S, Sn at 1.5 Å, S at 2.9 Å", "on_the_relaxed_bare_face": "each element's outermost atom lies at a depth of 0.0 Å for S and 1.5 Å for Sn", "hse06_gap_eV": 2.28, "r2scan_rvv10_gap_without_spin_orbit_coupling_eV": 1.69, "spin_orbit_coupling_included": true, "bare_ionisation_energy_eV": 7.31, "bare_electron_affinity_eV": 5.03}, "film": {"formula": "MoP", "space_group": "P-6m2", "lattice_lengths_A": [3.229, 3.229, 3.18], "face": "(0001)", "cells_in_the_ending": 1, "outer_planes_before_relaxing": "Mo, P at 1.6 Å", "on_the_relaxed_bare_face": "each element's outermost atom lies at a depth of 0.0 Å for Mo and 1.4 Å for P", "note": "The lattice lengths are the unstrained crystal's, and the bare levels the strained film's.", "bare_work_function_eV": 4.25}, "fit": "4 cells of MoP(0001) on 3 of SnS₂(0001), with [11-20] along [1-100], in 34.9 Å² and 68 atoms; the film is strained by −1.7% and −1.7% in the plane and +1.1% along its normal", "values": {"electron_barrier_eV": 0.51, "hole_barrier_eV": 1.77, "work_of_separation_J_per_m2": 3.28, "shortest_distance_across_A": 2.21, "interface_dipole_eV": -1.29}, "standard_errors": {}, "definitions": {"electron_barrier_eV": "The substrate's conduction edge less the Fermi level.", "hole_barrier_eV": "The Fermi level less the substrate's valence edge.", "work_of_separation_J_per_m2": "The energy to part the interface into two relaxed slabs, with the film still strained.", "shortest_distance_across_A": "The shortest distance between an atom of the substrate and one of the film.", "interface_dipole_eV": "How far joining raises the film's levels against the substrate's, from where a common vacuum level puts them."}, "search": ["the learned potential PET-MAD, with D3's dispersion, relaxed 32 placings of 2 pairs of endings, and has a work of separation of 3.35 J/m² for this one", "SnS₂ ends, before relaxing and in one cell of its face, in S, Sn at 1.5 Å, S at 2.9 Å", "MoP ends, before relaxing and in one cell of its face, in Mo, P at 1.6 Å"], "other_endings": [], "bonding": "shortest distance across 2.21 Å (Mo–S, the film's atom first); contacts within 1.17 times their covalent radii and 0.7 Å of both atoms' shortest: Mo–S 20.1 per nm² at 2.21–2.44 Å", "structure": {"cell_A": [[0.0, 6.346, 0.0], [-5.496, -3.173, 0.0], [0.0, 0.0, 48.0]], "symbols": "S Sn S S Sn S S Sn S S Sn S S Sn S S Sn S S Sn S S Sn S S Sn S S Sn S S Sn S S Sn S P Mo P Mo P Mo P Mo P Mo P Mo P Mo P Mo P Mo P Mo P Mo P Mo P Mo P Mo P Mo P Mo", "substrate_atoms": 36, "positions_from_the_learned_potential_A": [[-1.83, 1.06, 6.8], [-3.66, 0.0, 8.26], [-3.66, 2.12, 9.72], [-1.83, 1.06, 12.72], [-3.66, 0.0, 14.19], [-3.66, 2.12, 15.65], [-1.83, 1.06, 18.65], [-3.66, 0.0, 20.11], [-3.66, 2.12, 21.58], [-1.8, 1.07, 24.49], [-3.66, -0.01, 25.96], [-3.67, 2.09, 28.3], [-3.66, -2.11, 6.8], [-5.49, -3.17, 8.26], [-0.0, 2.12, 9.72], [-3.66, -2.12, 12.72], [0.0, 0.0, 14.19], [0.0, 2.12, 15.65], [-3.66, -2.12, 18.65], [0.0, 0.0, 20.11], [0.0, 2.12, 21.58], [-3.7, -2.11, 24.49], [-5.49, 3.17, 25.94], [-0.0, 2.1, 27.74], [-5.49, 1.06, 6.8], [-1.83, 3.18, 8.26], [-1.83, -1.05, 9.72], [0.0, 4.23, 12.72], [-1.83, 3.17, 14.19], [-1.83, 5.29, 15.65], [0.0, 4.23, 18.65], [-1.83, 3.17, 20.11], [-1.83, 5.29, 21.58], [-5.49, 1.0, 24.5], [-1.84, 3.16, 25.95], [-1.83, 5.27, 28.44], [-4.58, 0.5, 41.2], [-0.0, 2.09, 39.58], [-4.58, 0.5, 37.99], [-0.0, 2.09, 36.37], [-4.58, 0.5, 34.76], [-0.0, 2.09, 33.16], [-4.59, 0.49, 31.49], [-5.5, -1.09, 29.96], [-4.58, 3.67, 41.2], [-0.0, 5.26, 39.58], [-4.58, 3.68, 37.99], [-0.0, 5.26, 36.37], [-4.58, 3.68, 34.76], [-5.49, 2.09, 33.17], [-4.59, 3.69, 31.49], [-5.42, 2.09, 29.98], [-1.83, 2.09, 41.2], [-2.75, 0.5, 39.58], [-1.83, 2.09, 37.99], [-2.75, 0.5, 36.37], [-1.83, 2.09, 34.76], [-2.76, 0.52, 33.17], [-1.81, 2.1, 31.49], [-2.78, 0.58, 29.98], [-1.83, 5.26, 41.2], [-2.75, 3.67, 39.58], [-1.83, 5.26, 37.99], [-2.75, 3.68, 36.37], [-1.83, 5.26, 34.75], [-2.76, 3.67, 33.17], [-1.83, 5.26, 31.57], [-2.8, 3.61, 29.98]], "relaxed_positions_A": [[-1.83, 1.06, 6.8], [-3.66, 0.0, 8.26], [-3.66, 2.12, 9.72], [-1.83, 1.06, 12.72], [-3.66, 0.0, 14.19], [-3.66, 2.12, 15.65], [-1.83, 1.06, 18.65], [-3.66, 0.0, 20.11], [-3.66, 2.12, 21.58], [-1.79, 1.08, 24.44], [-3.64, -0.0, 25.89], [-3.66, 2.09, 28.42], [-3.66, -2.11, 6.8], [-5.49, -3.17, 8.26], [-0.0, 2.12, 9.72], [-3.66, -2.12, 12.72], [0.0, 0.0, 14.19], [0.0, 2.12, 15.65], [-3.66, -2.12, 18.65], [0.0, 0.0, 20.11], [0.0, 2.12, 21.58], [-3.72, -2.1, 24.43], [-5.5, 3.13, 25.89], [-0.01, 2.1, 27.76], [-5.49, 1.06, 6.8], [-1.83, 3.18, 8.26], [-1.83, -1.05, 9.72], [0.0, 4.23, 12.72], [-1.83, 3.17, 14.19], [-1.83, 5.29, 15.65], [0.0, 4.23, 18.65], [-1.83, 3.17, 20.11], [-1.83, 5.29, 21.58], [-5.49, 0.99, 24.44], [-1.86, 3.18, 25.89], [-1.83, 5.27, 28.51], [-4.58, 0.51, 41.26], [0.0, 2.09, 39.64], [-4.58, 0.51, 38.05], [0.0, 2.09, 36.43], [-4.58, 0.51, 34.82], [0.0, 2.1, 33.21], [-4.6, 0.49, 31.55], [-5.5, -1.09, 29.97], [-4.58, 3.68, 41.26], [0.0, 5.26, 39.64], [-4.58, 3.68, 38.05], [0.0, 5.27, 36.43], [-4.58, 3.68, 34.82], [-5.47, 2.1, 33.22], [-4.58, 3.7, 31.55], [-5.45, 2.11, 30.06], [-1.83, 2.09, 41.26], [-2.75, 0.5, 39.64], [-1.83, 2.09, 38.05], [-2.75, 0.51, 36.43], [-1.83, 2.09, 34.82], [-2.76, 0.53, 33.23], [-1.81, 2.09, 31.55], [-2.78, 0.55, 30.06], [-1.83, 5.27, 41.26], [-2.75, 3.68, 39.64], [-1.83, 5.27, 38.05], [-2.75, 3.68, 36.43], [-1.83, 5.27, 34.81], [-2.76, 3.66, 33.23], [-1.83, 5.26, 31.68], [-2.77, 3.63, 30.06]], "largest_force_eV_per_A": 0.055}, "notes_on_the_results": {"warnings": ["The crystals have begun to react or mix, and the values include that. These atoms have lost at least half of their shortest bonds to their own crystal, and are bonded to the other: 1 S of SnS₂ (from Sn to Mo)."]}, "run_times": ["structure search with the learned potential PET-MAD and D3 (68 atoms): 106 s on 16 vCPUs (Intel Xeon).", "r²SCAN+rVV10 potentials and edges of a bulk crystal in our DFT code (3 atoms): 4 s on 16 vCPUs (AMD EPYC).", "HSE06 band edges of a bulk crystal in our DFT code (3 atoms): 7 s on 16 vCPUs (Intel Xeon).", "r²SCAN+rVV10 relaxation of a slab in our DFT code, 3 runs (32 to 68 atoms): 23 to 173 s each on 16 vCPUs (AMD EPYC).", "r²SCAN+rVV10 single point of a slab in our DFT code, 3 runs (32 to 68 atoms): 28 to 152 s each on 16 vCPUs (AMD EPYC)."]}